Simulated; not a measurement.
{"series": "The size of a vacancy of B in crystals with a gap, at the charge 0", "what_changes": "the host", "about": "These values are gathered from the members' own records, and the series may have further members that aren't given here. A pair of members is compared in the methods that have both. The methods disagree on it if two put it in opposite orders, each by more than any stated margin, and it's otherwise too close to tell if one is within that margin. Signs are counted likewise. A percentage is null where the mean size is within the margin. Agreement between methods doesn't show that they're right.", "quantities": [{"quantity": "the relaxation volume, in Å³", "methods_and_checks": ["Plane-wave PAW DFT, from supercells' stresses, with each method on its own lattice. Against measurements, and as a share of their mean size, HSE06 missed the volumes of 12 dopants in Si, Ge, GaAs and diamond by 20% on average, the pressure shifts of 16 levels in Si, Ge, GaAs and InP by 19%, and the traceless dipoles of 6 defects in Si and diamond by 26%, with every clear sign right. Most of those levels' shifts are largely the band's own. No other host was checked, and so no oxide or nitride."], "members": [{"member": "zinc-blende BAs", "HSE06": -0.4, "DD-r²SCAN": -0.2, "r²SCAN": -0.4}, {"member": "zinc-blende BN", "HSE06": 1.3, "DD-r²SCAN": 1.3, "r²SCAN": 1.4}], "agreement": {"margin": 0.7, "all methods": {"on_each_member's_sign": {"agree": 1, "disagree": 0, "too_close_to_tell": 1}, "on_each_pair's_order": {"agree": 1, "disagree": 0}}, "DD-r²SCAN against HSE06": {"on_each_member's_sign": {"agree": 1, "disagree": 0, "too_close_to_tell": 1}, "on_each_pair's_order": {"agree": 1, "disagree": 0}, "mean_difference": 0.1, "mean_absolute_difference_as_percent_of_the_mean_size": 11.8, "mean_absolute_difference_in_changes_between_members_as_percent_of_their_mean_size": 11.8}, "r²SCAN against HSE06": {"on_each_member's_sign": {"agree": 1, "disagree": 0, "too_close_to_tell": 1}, "on_each_pair's_order": {"agree": 1, "disagree": 0}, "mean_difference": 0.05, "mean_absolute_difference_as_percent_of_the_mean_size": 5.9, "mean_absolute_difference_in_changes_between_members_as_percent_of_their_mean_size": 5.9}}}]}